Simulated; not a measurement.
{"property": "binding of a point defect to a dislocation", "host": "Ta", "host_structure": "bcc", "dislocation": "1/2⟨111⟩ 71° mixed dislocation", "burgers_vector": "1/2⟨111⟩, 2.84 Å long", "line": "⟨111⟩", "glide_plane": "{110}", "defect": "interstitial B", "series": ["Interstitials at the 1/2⟨111⟩ 71° mixed dislocation in Ta, by defect", "Interstitial B at the dislocations of Ta, by dislocation", "Interstitial B at the 1/2⟨111⟩ 71° mixed dislocation in bcc elements, by host"], "definition": "The defect's energy in the perfect crystal less that at its best place found at the core, each over the same cell without it, so that a positive value means attraction. The defect is defined by the atoms added and removed, and may take any shape.", "cell": "A periodic cell of 414 atoms, 8.5 Å long along the line, has two straight dislocations of opposite sign. Each lies 19 Å from the nearest other, and the cell was strained to cancel its mean normal stresses across the line, which leaves shear stresses of up to 0.2 GPa. One dislocation takes the defect.", "method": "Plane-wave PAW DFT in our DFT code, at 0 K, with no vibrations or spin–orbit coupling. Every run has a cutoff of 330 eV (the middle of its fade, and below the program's default for many elements), with our DFT code's larger frozen core for Ta, and Gaussian smearing of 0.25 eV. PBEsol relaxed the structures, at its own lattice. The values in r²SCAN and RPBE are single points on those, scaled to each one's own volume. Each supercell's energy follows our DFT code's search for lower electronic states, magnetic ones included. The reference is a perfect supercell of 216 atoms with the same length along the line. Forces are under 0.02 eV/Å, with the atoms over 11 Å across the line from the defect held, on a 1×1×2 k-mesh that is shifted by a quarter step. Half-shifted meshes of 2×2×7 and 3×3×7 in the two cells, run from the same moments with no new search, change PBEsol's binding by +0.01 eV, which is added to each method's value. They also decide between places within 0.08 eV.", "search": "At the core the learned potential PET-MAD made 88 relaxations, from unlike hollows and other places and from random leaps. DFT relaxed 4 structures: the lowest of those. The perfect crystal was searched likewise, with 1 in DFT.", "known_errors": "This kind of calculation narrowly missed its check against measurements. r²SCAN gave 9 of 13 bindings within a factor of 1.5 (median error 18%), while H in Al, N in Fe, O in Ta and Ag in Al were 36 to 70% too weak. Differences between like cases had 13 of 16 signs right, but a median error of 53%, where 50% was allowed. That covers only the hosts Al, Fe, Ni, Cu, Ag, Ta and W. In a test with embedded-atom potentials, this cell bound a vacancy 14% more strongly in W and 15% more strongly in Fe than a cell over twice as wide. In 5 DFT repeats, a line at least half as long again changed the binding by 0.015 eV (3%) on average. In 11 random cases, a search twice as wide and from another seed changed none by over 0.03 eV (3%). On nine bindings in Al, Cu, Mo and W, eight of them in smaller cells, r²SCAN in VASP differed by 0.012 eV (2%) on average, and by at most 0.035 eV (9%). On 27 in Al, Nb and Ta it differed by 0.029 eV (4%) on average, and most for Fe, whose moments differed too: by 0.12 eV (14%) in Ta, and by 0.23 eV in Nb, where our DFT code found no binding. In 58 tests of r²SCAN, PBEsol and RPBE on small cells, these settings gave forces within 0.5% of those at 600 eV with the default cores.", "binding_energy_eV": {"PBEsol": 1.05, "r²SCAN": 0.98, "RPBE": 0.89}, "agreement": "All find attraction. They span 0.16 eV, or 16% of their mean size.", "by_place": {"about": "PBEsol's binding at each unlike place that it relaxed, on the relaxations' mesh, plus the finer meshes' change of the best place's binding. So the other rows can be 0.1 eV off.", "columns": ["x from the core's middle (Å)", "y", "the clean site's volume (% over the crystal's)", "nearest atoms", "binding (eV)"], "rows": [[0.0, 0.8, 0.3, "8 Ta at 2.26–2.71 Å", 1.05], [0.0, 1.5, 5.1, "7 Ta at 2.21–2.48 Å", 1.01], [-2.8, 1.6, 5.0, "7 Ta at 2.19–2.67 Å", 0.91], [-2.6, 0.9, 2.8, "6 Ta at 2.19–2.33 Å", 0.89]]}, "structures_in_PBEsol": {"about": "Of the main states. Atoms are given in Å from the guest, with z along the line, and at the core y normal to {110}. The crystal's nearest neighbours are 2.84 Å apart. An interstitial's clean site is the six nearest atoms of the clean cell. A Löwdin charge depends on its basis, and suits only a comparison of the two places.", "clean_core": {"atoms_unlike_the_crystal's_by_common_neighbour_analysis_in_2.84_ang_of_line": {"other": 4}}, "at_the_core": {"ang_from_the_core's_middle": 0.8, "side": "on the glide plane", "clean_site's_Voronoi_volume_percent_over_the_crystal's": 0.3, "nearest_atoms": "8 Ta at 2.26–2.71 Å", "host_atoms_that_moved_over_0.3_bonds": 0, "Lowdin_charge_e": -0.79, "moment_added_to_the_cell_muB": 0.0, "atoms": ["B 0.00 0.00 0.00", "Ta -1.85 1.07 -0.74", "Ta 1.86 1.07 0.73", "Ta 1.31 -1.61 -0.93", "Ta -1.31 -1.62 0.92", "Ta 1.10 -1.36 1.87", "Ta -1.10 -1.37 -1.88", "Ta -1.37 0.95 2.11", "Ta 1.38 0.96 -2.12", "Ta 0.04 3.27 1.41", "Ta -0.05 3.27 -1.44", "Ta 3.69 -1.23 -0.04", "Ta -3.69 -1.25 0.01", "Ta 0.00 -3.93 -0.01", "Ta 1.60 1.04 3.53", "Ta -1.59 1.04 -3.55", "Ta -1.20 -1.48 3.75", "Ta 1.20 -1.47 -3.76"]}, "in_the_perfect_crystal": {"nearest_atoms": "6 Ta at 2.09–2.26 Å", "host_atoms_that_moved_over_0.3_bonds": 0, "Lowdin_charge_e": -0.8, "moment_added_to_the_cell_muB": 0.0, "atoms": ["B 0.00 0.00 0.00", "Ta -1.70 0.00 1.21", "Ta 1.70 0.00 -1.21", "Ta 1.32 0.00 1.82", "Ta -1.32 0.00 -1.82", "Ta 0.00 2.26 0.00", "Ta 0.00 -2.26 0.00", "Ta 0.03 2.32 -2.85", "Ta -0.03 -2.32 2.85", "Ta -0.02 2.32 2.85", "Ta 0.02 -2.32 -2.85", "Ta -2.70 2.32 -0.91", "Ta 2.70 -2.32 0.91", "Ta -2.70 -2.32 -0.91", "Ta 2.71 2.32 0.91", "Ta 1.37 0.00 -3.90", "Ta -1.37 0.00 3.90", "Ta -2.75 2.39 1.96", "Ta 2.75 -2.39 -1.96", "Ta 4.14 0.00 -0.01", "Ta -4.14 0.00 0.01", "Ta 2.76 2.40 -1.96", "Ta -2.76 -2.40 1.96"]}}, "run_times": ["PBEsol relaxation of the host alone in the dipole's cell, with a search for lower electronic states, in our DFT code (414 atoms): 94 s on one H200.", "a search of a defect's sites and shapes, with the learned potential PET-MAD, 2 runs (216 to 414 atoms): 156 to 368 s each on 16 vCPUs (AMD EPYC, Intel Xeon).", "PBEsol relaxation of the defect in the dipole's cell, with a search for lower electronic states, in our DFT code, 4 runs (415 atoms): 88 to 89 s each on one H100.", "PBEsol single point of the host alone in the dipole's cell, on a finer mesh, in our DFT code (414 atoms): 33 s on one H200.", "PBEsol single point of the defect in the dipole's cell, on a finer mesh, in our DFT code, 2 runs (415 atoms): 30 s each on one H100.", "r²SCAN single point of the defect in the dipole's cell, with a search for lower electronic states, in our DFT code (415 atoms): 127 s on one H100.", "r²SCAN single point of the host alone in the dipole's cell, with a search for lower electronic states, in our DFT code (414 atoms): 128 s on one H100.", "RPBE single point of the defect in the dipole's cell, with a search for lower electronic states, in our DFT code (415 atoms): 68 s on one H100.", "RPBE single point of the host alone in the dipole's cell, with a search for lower electronic states, in our DFT code (414 atoms): 69 s on one H200.", "PBEsol relaxation of the host alone in the perfect supercell, with a search for lower electronic states, in our DFT code (216 atoms): 680 s on 16 vCPUs (AMD EPYC).", "PBEsol relaxation of the defect in the perfect supercell, with a search for lower electronic states, in our DFT code (217 atoms): 1,266 s on 16 vCPUs (Intel Xeon).", "PBEsol single point of the host alone in the perfect supercell, on a finer mesh, in our DFT code (216 atoms): 20 s on one H200.", "PBEsol single point of the defect in the perfect supercell, on a finer mesh, in our DFT code (217 atoms): 20 s on one H100.", "r²SCAN single point of the defect in the perfect supercell, with a search for lower electronic states, in our DFT code (217 atoms): 1,385 s on 16 vCPUs (AMD EPYC).", "r²SCAN single point of the host alone in the perfect supercell, with a search for lower electronic states, in our DFT code (216 atoms): 1,587 s on 16 vCPUs (AMD EPYC).", "RPBE single point of the defect in the perfect supercell, with a search for lower electronic states, in our DFT code (217 atoms): 1,054 s on 16 vCPUs (Intel Xeon).", "RPBE single point of the host alone in the perfect supercell, with a search for lower electronic states, in our DFT code (216 atoms): 688 s on 16 vCPUs (AMD EPYC)."]}